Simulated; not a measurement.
{"material": "Pm-3n V₃Si(100) on Pa-3 RuTe₂(100)", "family": "metals on semiconductors and insulators", "design": {"substrate": "RuTe2", "film": "V3Si", "fit": 1}, "method": "One abrupt interface between two stoichiometric slabs in vacuum, at 0 K, with the film strained to the substrate. Indices are on the axes of each space group's standard setting. Each crystal was relaxed beforehand in r²SCAN+rVV10 in VASP. The learned potential PET-MAD ranked its faces and endings, and with D3 chose the arrangement, and but for magnetic metals and some other magnets set the film's thinning and inner displacements and each slab's far face, which DFT holds as they are. r²SCAN+rVV10 in our DFT code (PAW, 480 eV, dipole correction) relaxed up to 6 Å on each side of the interface, and the same atoms of each slab alone, for up to three pairs of endings. The values are those of the pair with the highest work of separation less the cost of its two cuts, which is the potential's less what the bare slabs gain in DFT. Band edges are those of the unstrained bulk crystals in HSE06, plus any spin–orbit shift from r²SCAN in VASP, lined up by the atoms' potentials in each slab's middle, and followed to the interface along any field there.", "check_against_measurements": {"summary": "The barriers were compared with published measurements on 249 pairs, whatever face was measured and with a pair's two barriers related by its measured gap, and were 0.45 eV off for electrons and 0.53 for holes (root mean square), with the largest misses on wide gaps. Their differences between two substrates under one metal beat predicting none, though for electrons only narrowly without the gaps of over 5 eV, but those between two metals on one substrate didn't: they were 0.44 eV off against 0.38, though 70% of those measured at 0.2 eV or more had the right sign. The works were compared with those of 62 pairs, mostly from liquid drops on ceramics or glass and then raised by 28% (the median by which the solid metals' calculated surface energies exceed their liquids' measured surface tensions), and were 0.76 J/m² too high on average, most of all on nitrides, SiC and diamond, and their differences were worse than predicting none (1.04 against 0.54 J/m²). The dipole is unchecked. Where two metals' barriers were calculated to differ by 0.65 eV or more, the measured difference was typically a third of that, so a ranking of metals is the calculation's, and may not hold in real contacts. The 25 electron barriers that were calculated at 0.6 eV or less, with 1.5 eV or more for holes, were 0.5 eV too low on average. About a fifth of the library was added after this comparison: most of its magnets, ordered alloys and semimetals, every crystal of over 24 atoms, and those with Pr, Nd or a noble gas. Eleven electron barriers with those metals, seven of them Cr's, were then 0.77 eV off, or 0.43 without Cr on BN, which was 2.2 eV too low. Three more were stopped unfinished.", "properties": {"electron barrier": {"bar": "missed, with an error in a change of substrate of 0.63 eV, against a bar of 0.40 and 1.31 for predicting no change", "least_change_taken_as_resolved": "0.65 eV"}, "hole barrier": {"bar": "missed, with an error in a change of substrate of 0.80 eV, against a bar of 0.40 and 1.71 for predicting no change", "least_change_taken_as_resolved": "0.8 eV"}}, "failed": {"a barrier's change between two metals on one substrate": "an error of 0.44 eV, against a bar of 0.40 and 0.38 for predicting no change", "work of separation": "an error in a change of 1.04 J/m², against a bar of 0.45 and 0.54 for predicting no change"}}, "known_limit": "Against measurements of liquid metals on crystals with a gap, this method's works of separation did worse than predicting no change. They are those of ideal, clean faces, and can be many times the measured ones, above all on diamond, SiC and nitrides.", "warnings": ["V₃Si is taken to have no magnetic order, and so has no spin here, whether or not r²SCAN would give it a moment.", "Nothing tests how far the two crystals would react in time, or whether this interface could be grown. Other faces, endings or oxygen contents can give very different values."], "caution": "Some of these results are doubtful; see the notes after them.", "substrate": {"formula": "RuTe2", "space_group": "Pa-3", "lattice_lengths_A": [6.417, 6.417, 6.417], "face": "(100)", "cells_in_the_ending": 1, "outer_planes_before_relaxing": "Te₂, Ru₂ at 0.8 Å, Te₂ at 1.6 Å", "on_the_relaxed_bare_face": "each element's outermost atom lies at a depth of 0.0 Å for Te and 0.9 Å for Ru", "hse06_gap_eV": 0.7, "r2scan_rvv10_gap_without_spin_orbit_coupling_eV": 0.26, "spin_orbit_coupling_included": true, "bare_ionisation_energy_eV": 5.63, "bare_electron_affinity_eV": 4.93}, "film": {"formula": "V3Si", "space_group": "Pm-3n", "lattice_lengths_A": [4.673, 4.673, 4.673], "face": "(100)", "cells_in_the_ending": 1, "outer_planes_before_relaxing": "V, V₂Si at 1.2 Å, V at 2.3 Å", "on_the_relaxed_bare_face": "each element's outermost atom lies at a depth of 0.0 Å for V and 1.1 Å for Si", "note": "The lattice lengths are the unstrained crystal's, and the bare levels the strained film's.", "bare_work_function_eV": 3.66}, "fit": "2 cells of V₃Si(100) on 1 of RuTe₂(100), with [01-1] along [010], in 41.2 Å² and 82 atoms; the film is strained by −2.9% and −2.9% in the plane and +2.3% along its normal", "values": {"electron_barrier_eV": -0.53, "hole_barrier_eV": 1.23, "work_of_separation_J_per_m2": 2.79, "shortest_distance_across_A": 2.59, "interface_dipole_eV": -0.75}, "standard_errors": {"electron_barrier_eV": 0.53, "hole_barrier_eV": 0.53, "interface_dipole_eV": 0.53}, "definitions": {"electron_barrier_eV": "The substrate's conduction edge less the Fermi level.", "hole_barrier_eV": "The Fermi level less the substrate's valence edge.", "work_of_separation_J_per_m2": "The energy to part the interface into two relaxed slabs, with the film still strained.", "shortest_distance_across_A": "The shortest distance between an atom of the substrate and one of the film.", "interface_dipole_eV": "How far joining raises the film's levels against the substrate's, from where a common vacuum level puts them.", "standard_errors": "Rough allowances for tied endings, a field in a slab, charge in r²SCAN's bands or a semimetal's gap on the k-mesh. They aren't statistical, and leave out the method's own error."}, "search": ["the learned potential PET-MAD, with D3's dispersion, relaxed 32 placings of 2 pairs of endings, and has a work of separation of 2.98 J/m² for this one", "RuTe₂ ends, before relaxing and in one cell of its face, in Te₂, Ru₂ at 0.8 Å, Te₂ at 1.6 Å", "V₃Si ends, before relaxing and in one cell of its face, in V, V₂Si at 1.2 Å, V at 2.3 Å"], "other_endings": ["in the same DFT with V₃Si ending in V₂Si, V at 1.2 Å, V₂Si at 2.3 Å, which ranks 0.57 J/m² behind: electron barrier −0.40 eV, hole barrier 1.10 eV, dipole −0.33 eV and work of separation 2.18 J/m², with a bare work function of 4.20 eV for V₃Si and V–Te nearest across (its joined cell's furthest atom, of Si, moved 0.31 Å; less sure, for charge in r²SCAN's own bands and a negative barrier)"], "bonding": "shortest distance across 2.59 Å (V–Te, the film's atom first); contacts within 1.17 times their covalent radii and 0.7 Å of both atoms' shortest: V–Te 24.3 per nm² at 2.59–2.92 Å, V–Ru 12.1 per nm² at 2.71–3.35 Å, Si–Te 2.4 per nm² at 2.73 Å", "structure": {"cell_A": [[6.417, 0.0, 0.0], [0.0, 6.417, 0.0], [0.0, 0.0, 46.08]], "symbols": "Te Te Ru Ru Te Te Te Te Ru Ru Te Te Te Te Ru Ru Te Te Te Te Ru Ru Te Te Te Te Ru Ru Te Te Te Te Ru Ru Te Te Te Te Ru Ru Te Te V V Si V V V Si V V V Si V V V Si V V V Si V V V Si V V V Si V V V Si V V V Si V V V Si V", "substrate_atoms": 42, "positions_from_the_learned_potential_A": [[4.05, 5.57, 6.78], [5.56, 2.36, 6.78], [6.34, 0.07, 7.75], [3.27, 3.27, 7.75], [2.39, 0.84, 8.33], [0.81, 4.05, 8.33], [4.04, 4.05, 10.02], [5.58, 0.84, 10.02], [6.41, 3.21, 10.8], [3.21, 6.41, 10.8], [2.39, 2.39, 11.62], [0.81, 5.6, 11.62], [4.02, 5.6, 13.2], [5.6, 2.39, 13.2], [0.0, 0.0, 14.01], [3.21, 3.21, 14.01], [2.39, 0.81, 14.83], [0.81, 4.02, 14.83], [4.02, 4.02, 16.41], [5.6, 0.81, 16.41], [0.0, 3.21, 17.22], [3.21, 0.0, 17.22], [2.39, 2.39, 18.03], [0.81, 5.6, 18.03], [4.02, 5.6, 19.61], [5.6, 2.39, 19.61], [0.0, 0.0, 20.43], [3.21, 3.21, 20.43], [2.39, 0.81, 21.24], [0.81, 4.02, 21.24], [4.04, 4.03, 22.79], [5.6, 0.83, 22.81], [0.02, 3.21, 23.64], [3.21, 0.01, 23.63], [2.41, 2.41, 24.42], [0.81, 5.61, 24.46], [4.12, 5.52, 25.94], [5.58, 2.33, 26.02], [6.29, 0.02, 26.98], [3.33, 3.23, 26.82], [2.25, 1.01, 27.54], [1.09, 4.32, 27.64], [4.34, 3.01, 39.28], [2.55, 1.23, 39.29], [5.05, 0.52, 39.3], [0.24, 2.12, 38.26], [4.25, 1.31, 36.99], [5.85, 6.13, 36.99], [5.05, 3.72, 36.97], [0.24, 2.12, 35.83], [4.26, 2.94, 34.64], [2.63, 1.3, 34.64], [5.05, 0.52, 34.64], [0.24, 2.12, 33.44], [4.28, 1.3, 32.28], [5.83, 6.15, 32.24], [5.05, 3.72, 32.25], [0.22, 2.09, 31.01], [4.29, 2.98, 29.84], [2.67, 1.32, 30.08], [5.05, 0.51, 29.89], [6.39, 2.17, 28.6], [1.13, 6.22, 39.28], [5.76, 4.44, 39.29], [1.84, 3.73, 39.3], [3.45, 5.33, 38.26], [1.04, 4.52, 36.99], [2.64, 2.93, 36.99], [1.84, 0.52, 36.97], [3.45, 5.33, 35.83], [1.06, 6.15, 34.64], [5.84, 4.51, 34.64], [1.84, 3.72, 34.64], [3.45, 5.33, 33.44], [1.03, 4.53, 32.3], [2.66, 2.91, 32.36], [1.83, 0.5, 32.28], [3.46, 5.35, 31.0], [1.06, 6.18, 29.81], [5.81, 4.52, 29.9], [1.88, 3.7, 30.13], [3.58, 5.28, 28.58]], "relaxed_positions_A": [[4.05, 5.57, 6.78], [5.56, 2.36, 6.78], [6.34, 0.07, 7.75], [3.27, 3.27, 7.75], [2.39, 0.84, 8.33], [0.81, 4.05, 8.33], [4.04, 4.05, 10.02], [5.58, 0.84, 10.02], [6.41, 3.21, 10.8], [3.21, 6.41, 10.8], [2.39, 2.39, 11.62], [0.81, 5.6, 11.62], [4.02, 5.6, 13.2], [5.6, 2.39, 13.2], [0.0, 0.0, 14.01], [3.21, 3.21, 14.01], [2.39, 0.81, 14.83], [0.81, 4.02, 14.83], [4.02, 4.02, 16.41], [5.6, 0.81, 16.41], [0.0, 3.21, 17.22], [3.21, 0.0, 17.22], [2.39, 2.39, 18.03], [0.81, 5.6, 18.03], [4.02, 5.6, 19.61], [5.6, 2.39, 19.61], [0.0, 0.0, 20.43], [3.21, 3.21, 20.43], [2.39, 0.81, 21.24], [0.81, 4.02, 21.24], [4.03, 4.02, 22.79], [5.59, 0.82, 22.79], [0.01, 3.2, 23.64], [3.19, -0.0, 23.64], [2.4, 2.39, 24.44], [0.8, 5.59, 24.45], [4.12, 5.48, 25.94], [5.53, 2.29, 25.98], [6.31, -0.03, 26.9], [3.3, 3.19, 26.87], [2.22, 0.97, 27.57], [1.05, 4.29, 27.66], [4.38, 3.06, 39.37], [2.59, 1.28, 39.37], [5.09, 0.57, 39.38], [0.28, 2.17, 38.34], [4.29, 1.36, 37.07], [5.89, 6.18, 37.07], [5.09, 3.77, 37.05], [0.28, 2.17, 35.92], [4.3, 2.99, 34.72], [2.67, 1.35, 34.72], [5.09, 0.56, 34.72], [0.28, 2.18, 33.5], [4.32, 1.33, 32.31], [5.86, 6.2, 32.3], [5.08, 3.76, 32.33], [0.26, 2.14, 31.05], [4.3, 2.99, 29.95], [2.7, 1.36, 30.09], [5.07, 0.53, 29.98], [6.29, 2.14, 28.54], [1.17, 6.27, 39.37], [5.8, 4.49, 39.37], [1.88, 3.77, 39.38], [3.48, 5.38, 38.34], [1.08, 4.57, 37.07], [2.68, 2.97, 37.07], [1.88, 0.56, 37.05], [3.48, 5.38, 35.92], [1.09, 6.2, 34.72], [5.87, 4.56, 34.72], [1.88, 3.77, 34.72], [3.48, 5.38, 33.51], [1.08, 4.56, 32.34], [2.68, 2.97, 32.4], [1.87, 0.55, 32.34], [3.49, 5.4, 31.06], [1.08, 6.2, 29.84], [5.86, 4.52, 29.96], [1.92, 3.76, 30.19], [3.64, 5.27, 28.57]], "largest_force_eV_per_A": 0.059}, "notes_on_the_results": {"warnings": ["The Fermi level has reached r²SCAN's own conduction band, whose carriers hold it back, so the barriers are less sure. The edges are read just behind the relaxed atoms.", "A negative barrier's size isn't reliable, since the edges were corrected after the charge had settled, and the k-mesh misses the band's extremum. It means that there is little or no barrier, and that the other is about the gap."]}, "run_times": ["structure search with the learned potential PET-MAD and D3 (82 atoms): 207 s on 16 vCPUs (AMD EPYC).", "r²SCAN+rVV10 potentials and edges of a bulk crystal in our DFT code (12 atoms): 9 s on 16 vCPUs (AMD EPYC).", "HSE06 band edges of a bulk crystal in our DFT code (12 atoms): 16 s on 16 vCPUs (Intel Xeon).", "r²SCAN+rVV10 relaxation of a slab in our DFT code, 5 runs (40 to 82 atoms): 64 to 555 s each on 16 vCPUs (AMD EPYC).", "r²SCAN+rVV10 single point of a slab in our DFT code, 5 runs (40 to 82 atoms): 31 to 264 s each on 16 vCPUs (AMD EPYC, Intel Xeon)."]}